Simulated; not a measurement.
{"series": "Paramagnetic pairs with P on a site of In in zinc-blende InP, at the charge +1", "what_changes": "its partner (a small v is a vacancy)", "about": "These values are gathered from the members' own records, and the series may have further members that aren't given here. A pair of members is compared in the methods that have both. The methods disagree on it if two put it in opposite orders, each by more than any stated margin, and it's otherwise too close to tell if one is within that margin. Signs are counted likewise. A percentage is null where the mean size is within the margin. Agreement between methods doesn't show that they're right.", "quantities": [{"quantity": "the principal hyperfine coupling of ¹¹⁵In, for the shell and along the axis where it's largest in HSE06, in MHz", "methods_and_checks": ["These are calculated by DFT in VASP, in HSE06, a dielectric-dependent PBE0, r²SCAN and PBEsol, all at HSE06's static structure, with no spin–orbit coupling. Even in the hybrids, a small isotropic part can be off by tens of per cent or more for that reason, as each record's tests on radicals show. Each cell has one k-point. For the same spin density a coupling goes as 1/S. Against measured couplings, HSE06's median error in size was 7% for nuclei other than transition-metal guests' own, which passed our check, and 39% for those, which missed it: d³ and d⁵ ions were too small, and the d⁷ and d⁸ ions of Co, Ni and Cu too large."], "members": [{"member": "N_P, S = 1/2", "note": "never the lowest charge", "HSE06": -174.0, "DD-PBE0": -149.0, "r²SCAN": -157.0, "PBEsol": -137.0}, {"member": "P_In, S = 1/2", "note": "never the lowest charge. In PBEsol this coupling differs between the one k-point and a mesh by 22% of the larger.", "HSE06": 197.0, "DD-PBE0": 220.0, "r²SCAN": 198.0, "PBEsol": 246.0}], "agreement": {"margin": 1.0, "all methods": {"on_each_member's_sign": {"agree": 2, "disagree": 0}, "on_each_pair's_order": {"agree": 1, "disagree": 0}}, "DD-PBE0 against HSE06": {"on_each_member's_sign": {"agree": 2, "disagree": 0}, "on_each_pair's_order": {"agree": 1, "disagree": 0}, "mean_difference": 24.0, "mean_absolute_difference_as_percent_of_the_mean_size": 12.9, "mean_absolute_difference_in_changes_between_members_as_percent_of_their_mean_size": 0.5}, "r²SCAN against HSE06": {"on_each_member's_sign": {"agree": 2, "disagree": 0}, "on_each_pair's_order": {"agree": 1, "disagree": 0}, "mean_difference": 9.0, "mean_absolute_difference_as_percent_of_the_mean_size": 4.9, "mean_absolute_difference_in_changes_between_members_as_percent_of_their_mean_size": 4.3}, "PBEsol against HSE06": {"on_each_member's_sign": {"agree": 2, "disagree": 0}, "on_each_pair's_order": {"agree": 1, "disagree": 0}, "mean_difference": 43.0, "mean_absolute_difference_as_percent_of_the_mean_size": 23.2, "mean_absolute_difference_in_changes_between_members_as_percent_of_their_mean_size": 3.2}}}, {"quantity": "the principal hyperfine coupling of ³¹P, for the shell and along the axis where it's largest in HSE06, in MHz", "methods_and_checks": ["These are calculated by DFT in VASP, in HSE06, a dielectric-dependent PBE0, r²SCAN and PBEsol, all at HSE06's static structure, with no spin–orbit coupling. Even in the hybrids, a small isotropic part can be off by tens of per cent or more for that reason, as each record's tests on radicals show. Each cell has one k-point. For the same spin density a coupling goes as 1/S. Against measured couplings, HSE06's median error in size was 7% for nuclei other than transition-metal guests' own, which passed our check, and 39% for those, which missed it: d³ and d⁵ ions were too small, and the d⁷ and d⁸ ions of Co, Ni and Cu too large."], "members": [{"member": "N_P, S = 1/2", "note": "never the lowest charge", "HSE06": 404.0, "DD-PBE0": 469.0, "r²SCAN": 475.0, "PBEsol": 557.0}, {"member": "P_In, S = 1/2", "note": "never the lowest charge", "HSE06": 1861.0, "DD-PBE0": 1752.0, "r²SCAN": 1855.0, "PBEsol": 1595.0}], "agreement": {"margin": 1.0, "all methods": {"on_each_member's_sign": {"agree": 2, "disagree": 0}, "on_each_pair's_order": {"agree": 1, "disagree": 0}}, "DD-PBE0 against HSE06": {"on_each_member's_sign": {"agree": 2, "disagree": 0}, "on_each_pair's_order": {"agree": 1, "disagree": 0}, "mean_difference": -22.0, "mean_absolute_difference_as_percent_of_the_mean_size": 7.7, "mean_absolute_difference_in_changes_between_members_as_percent_of_their_mean_size": 11.9}, "r²SCAN against HSE06": {"on_each_member's_sign": {"agree": 2, "disagree": 0}, "on_each_pair's_order": {"agree": 1, "disagree": 0}, "mean_difference": 32.5, "mean_absolute_difference_as_percent_of_the_mean_size": 3.4, "mean_absolute_difference_in_changes_between_members_as_percent_of_their_mean_size": 5.3}, "PBEsol against HSE06": {"on_each_member's_sign": {"agree": 2, "disagree": 0}, "on_each_pair's_order": {"agree": 1, "disagree": 0}, "mean_difference": -56.5, "mean_absolute_difference_as_percent_of_the_mean_size": 18.5, "mean_absolute_difference_in_changes_between_members_as_percent_of_their_mean_size": 28.8}}}]}